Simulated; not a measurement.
{"formula": "Mg2Pd3", "space_group": "C2/m", "property": "Bader charges", "method": {"name": "r²SCAN, with Bader's analysis of the density", "program": "our DFT code", "known_error": "In our tests on over 100 crystals, our DFT code's and VASP's mean charges of an element differed by 0.01 e in the median, and by about 0.3 e at most, in perchlorates, where our DFT code's match a calculation with all the electrons."}, "notes": ["Sites are numbered by element in the order of the structure's list, and are given only where an element's atoms differ by 0.05 e or more.", "A Bader charge is not an oxidation state: in a salt it's usually smaller, and in an alloy it also counts how the atoms share the space.", "Our own script averages the atoms' charges, and gives any maximum of the density on a bond between two like atoms of a non-metal or metalloid to those atoms.", "Electrons between the atoms, as in an electride, count as an atom's unless the density has a maximum there."], "structure": {"cell": {"a": 14.36, "b": 4.211, "c": 5.474, "beta": 111.24}, "sites": [["Mg", "4i", 0.1982, 0, 0.1118], ["Mg", "4i", 0.4079, 0, 0.6692], ["Pd", "2a", 0, 0, 0], ["Pd", "2c", 0, 0, 0.5], ["Pd", "4i", 0.2051, 0, 0.6172], ["Pd", "4i", 0.3925, 0, 0.1639]], "relaxed_in": "r²SCAN", "starting_structure": "a guess, made by putting other elements into another crystal's structure, and relaxing or resizing it with learned potentials"}, "values": {"mean_charges_e": {"Mg": 1.59, "Pd": -1.06}, "charges_of_unlike_sites_e": {"Pd1": -1.01, "Pd2": -0.58, "Pd3": -1.26, "Pd4": -1.12}, "mean_basin_volumes_Å3": {"Mg": 5.4, "Pd": 22.1}}, "ground_state": {"method": "r²SCAN", "program": "our DFT code", "energy_above_hull_meV_per_atom": 0, "magnetic_order": "none"}, "run_times": {"this_property": ["Our DFT code, r²SCAN single point with Bader charges (10 atoms, 576 k-points): 12 s on 16 vCPUs (AMD EPYC)."]}}